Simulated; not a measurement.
{"film": "amorphous In–Zn oxide (In:Zn = 1:5)", "defect": "one H in an oxygen vacancy", "series": "Single H atoms in oxygen vacancies in amorphous In–Zn oxide (In:Zn = 1:5), from site to site", "method": "Plane-wave PAW DFT in our DFT code, at the one k-point (¼, ¼, ¼) and at the film's own fixed lattice. r²SCAN found the structures, with the middle of a smooth cutoff at 330 eV in the searches and then at 540 eV. HSE06, DD-PBE0 and HISS are single points at those structures, at 510 eV. DD-PBE0 has 1/ε∞ = 0.253 of exact exchange, by the film's calculated ε∞, and HISS is a double range-separated hybrid. An even number of electrons was relaxed without spin, and then tested for a lower magnetic state in r²SCAN, but in the hybrids only at saddles with a narrow gap. \"HSE06, relaxed\" is no single point, but has each structure converged again in HSE06. At each charge DFT relaxed starting structures about the site, and for a full shell that stayed there a learned potential proposed more. The lowest form at the site was taken, which needn't be the lowest in the cell. Where hops were searched, it then settled, step by step, into any lower minimum that it reaches with its electrons kept, either over less than 0.2 eV or, if that minimum is no hop away, by a way no higher than its lowest hop. Values are for the settled form unless they say otherwise. Only forms with the H on metal were searched, and a hydroxyl beside trapped electrons may lie lower. Further electrons count as the defect's if a metal within 4.2 Å of the H has a good share of them, so their trap may be a new bond beside it. Some starts at −1 moved metals or an O by 1 to 3 Å to make room for one, and how fast such a form arises is unknown. The learned potential followed up only the first round of those starts, and only where that gave a new or lower form. A hop moves an O or H by over 1.5 Å to another site, or changes what an H is bonded to. It keeps any trapped electrons at every minimum and saddle on its way, and in r²SCAN has a barrier back of at least 0.15 eV. Its barrier is r²SCAN's highest saddle over the start, with no zero-point energy or correction for images. Where it has several, those within 0.1 eV of that one were tested too, and some lower ones, as where its prefactor is large. Its rate adds the waiting time over any of them that lengthens the wait by a quarter or more in some method. An untested one may still be the slowest. A rate is along that one way, and counts no time in any minimum but the start. A hop's end may fall further. A single hop may be undone, so these aren't the activation energies of diffusion. Climbing-image nudged elastic bands (NEBs) ran towards the likeliest neighbouring minima. A saddle was sought at each hump, and any that converged was relaxed down both sides, until saddles, or NEBs with no hump, joined the two ends, or a few rounds had run. The lowest hops found are given, with each sort of end in turn. Rates are from harmonic transition-state theory with quantum modes and no thermal expansion, times Skodje and Truhlar's tunnelling factor for a parabolic barrier. A prefactor is one saddle's rate divided by exp(−barrier/kT), so it includes the zero-point energy, which the barrier leaves out. Every method's rate has r²SCAN's prefactor, in which any other mode within 15 cm⁻¹ of zero counts as 15. The modes are the whole cell's, at the lower cutoff. Structures and charges are r²SCAN's. In, Ga and Zn count as bonded to O within 2.65, 2.35 and 2.5 Å, and to H within 2.45, 2.2 and 2.25. A bond to O is broken or made if it passes that by 0.15 Å on both sides. Coordinates are in Å from the O, the vacant site, the H or the middle of two H.", "film's_making": "The film is modelled by 6 cubic, periodic and stoichiometric cells of 150 atoms, with no surface and no hydrogen of their own. A learned potential cooled each from a melt, at 30 K/ps from 1,900 to 700 K, at no pressure. Most compositions were cooled more slowly, but those like this one then tend to crystallise. 2 more of this film's cells were dropped for beginning to crystallise. r²SCAN relaxed the cells to zero pressure, though a cube keeps a shear stress of about 1 GPa, and aged them: it put a vacancy (neutral, and +2) or a proton at each O, or a hydride beside each metal atom, relaxed, undid that and relaxed again, and kept any form that was over 0.04 eV lower with no O–O or metal–metal bond. A wider search can still find lower ones. A sputtered or ALD film isn't made so, and its structure may differ.", "known_errors": "At 34 sites r²SCAN's search was repeated with twice the effort and another seed. Of their 50 lowest barriers, 37 stayed within 0.05 eV. The rest moved by a median of 24%, and three several-fold, mostly as the defect began in another form. At the full cutoff and with opposite finite differences, 12 hops' r²SCAN prefactors moved by 0.08 of a decade (root mean square; 20%), but the harmonic approximation itself wasn't tested. Converged again in cells eight times as large, in r²SCAN at the lower cutoff, 61 barriers moved by 0.10 eV (root mean square; 12% of their mean), and most where the defect rearranges the film widely. Nine more had saddles whose filled level lay over r²SCAN's conduction edge or within 0.3 eV of it, and at least four of those ionised. Even with their electrons kept at the defect, the nine fell by 25% on average (17% in HSE06 at those structures), and two by over 75%. At the same structures, 31 r²SCAN barriers differed in VASP by 0.05 eV (root mean square; 6%). Against the RPA at the same structures, 36 barriers of defects with H were on average 12% lower in r²SCAN, and 7 to 8% in HSE06 and DD-PBE0, while HISS's scattered by 12%. For 24 of bare vacancies, the root mean square difference was 5% in HSE06 and DD-PBE0, 10% in r²SCAN and 14% in HISS.", "lab_check": "We found no measured barrier or rate that is known to be this defect's, so these values are unchecked. Models of films' anneals and transistors' drift that were built on like calculations have missed their tests against measurements.", "cell": {"atoms": "In12 Zn60 O78", "side_Å": 12.29, "film's_density_g/cm³": 5.92}, "site": "cell 4, site 113 (Zn4), an O that was chosen at random, apart from its cell's others", "charges": [{"charge": "+1", "start": {"vacant_O_site_in_the_perfect_film": {"its_metals_(and_how_many_O_each_has)": "Zn at 1.94 Å (4 O), Zn at 1.94 Å (4 O), Zn at 2.03 Å (4 O), Zn at 2.14 Å (5 O)", "Bader_charge_e": -1.3, "electron's_potential_energy_over_the_mean_at_O_eV": 0.49}, "hydrogen_is": "H on metal", "hydrogen": [{"nearest_O_Å": 2.753, "its_metals": "Zn at 1.76 Å (3 O), Zn at 1.78 Å (3 O), Zn at 1.97 Å (3 O)", "Bader_charge_e": -0.48}]}, "search": "48 relaxations at neighbouring places, 34 NEBs and 38 saddles", "ionising": "It can give electrons to the conduction band, as it becomes a hydroxyl. In r²SCAN the lowest such way found has its top 2.41 eV over the start. That is only an upper bound, and has no rate, since the band lies well over its true edge at this k-point.", "hops": [{"hop": "H moves among the metals", "saddles_on_the_way": 1, "H_moves_Å": [2.31], "film's_change": {"furthest_move": "O by 1.06 Å", "move_over_0.5_Å": "1 O and 2 Zn", "bonds_broken": "2 Zn–O", "bonds_made": "2 Zn–O"}, "saddle": {"its_unstable_mode_moves_most": "H", "hydrogen": [{"nearest_O_Å": 2.459, "its_metals": "Zn at 1.71 Å (3 O), Zn at 1.95 Å (4 O)", "Bader_charge_e": -0.44}], "atoms_within_3.5_Å_of_the_moving_H_xyz": "H 0.00 0.00 0.00; Zn -1.68 -0.29 0.12; Zn 1.80 0.10 -0.75; Zn 0.21 2.23 -0.54; O 2.06 0.83 1.07; Zn -0.55 -1.75 -1.76; O -1.80 -0.20 -1.81; O 1.23 -1.27 -2.01; Zn 1.78 -0.87 1.80; O -1.94 0.86 1.64; O 1.87 1.92 -1.64; O -2.84 -1.90 0.17; Zn 1.43 2.22 2.21", "imaginary_wavenumber_cm⁻¹": 446}, "end": {"hydrogen_is": "H on metal", "hydrogen": [{"nearest_O_Å": 2.509, "its_metals": "Zn at 1.66 Å (3 O), Zn at 1.91 Å (3 O), Zn at 2.00 Å (4 O)", "Bader_charge_e": -0.43}]}, "end_over_the_start_eV": {"r²SCAN": 1.22, "HSE06": 1.29, "DD-PBE0": 1.29, "HISS": 1.32, "HSE06, relaxed": 1.29}, "barrier_eV": {"r²SCAN": 1.4, "HSE06": 1.45, "DD-PBE0": 1.45, "HISS": 1.5, "HSE06, relaxed": 1.44}, "barrier's_range_across_methods": {"eV": 0.1, "percent_of_their_mean": 7}, "zero-point_change_eV": -0.03, "rates": {"100 °C": {"prefactor_THz": 70.0, "log10_of_the_rate_per_second": {"r²SCAN": -5.1, "HSE06": -5.7, "DD-PBE0": -5.8, "HISS": -6.4, "HSE06, relaxed": -5.6}, "range_in_decades": 1.3, "H's_rate_over_D's": 1.7}, "250 °C": {"prefactor_THz": 61.0, "log10_of_the_rate_per_second": {"r²SCAN": 0.3, "HSE06": -0.2, "DD-PBE0": -0.2, "HISS": -0.7, "HSE06, relaxed": -0.1}, "range_in_decades": 0.9, "H's_rate_over_D's": 1.5}, "400 °C": {"prefactor_THz": 57.0, "log10_of_the_rate_per_second": {"r²SCAN": 3.3, "HSE06": 2.9, "DD-PBE0": 2.9, "HISS": 2.5, "HSE06, relaxed": 3.0}, "range_in_decades": 0.7, "H's_rate_over_D's": 1.4}}}, {"hop": "from H on metal to a hydroxyl", "saddles_on_the_way": 1, "H_moves_Å": [2.32], "film's_change": {"furthest_move": "Zn by 0.74 Å", "move_over_0.5_Å": "1 Zn", "bonds_broken": "1 Zn–O"}, "saddle": {"its_unstable_mode_moves_most": "H", "hydrogen": [{"nearest_O_Å": 1.443, "next_O_Å": 2.64, "between_those_O_Å": 3.35, "nearest_O's_metals": "Zn at 2.00 Å (4 O), Zn at 2.03 Å (4 O), Zn at 2.25 Å (4 O), Zn at 2.28 Å (3 O)", "its_metals": "Zn at 1.68 Å (3 O), Zn at 1.94 Å (3 O)", "Bader_charge_e": -0.02}], "atoms_within_3.5_Å_of_the_moving_H_xyz": "H 0.00 0.00 0.00; O 1.35 -0.09 0.49; Zn -0.35 1.37 0.91; Zn -1.30 0.36 -1.39; Zn 1.20 -1.99 -0.70; O 0.16 1.02 -2.43; Zn 0.77 2.50 -1.36; Zn 1.79 -1.25 2.06; O -0.49 1.20 2.80; Zn 2.90 1.22 0.35; O -0.02 3.17 0.30; O -2.38 -1.17 -2.02; O 1.42 -1.66 -2.52; Zn 2.17 0.21 -2.54; O -2.26 -2.10 1.32; In -1.37 -0.79 2.96; O 1.63 -2.90 0.93; Zn -2.03 -2.71 -0.83", "imaginary_wavenumber_cm⁻¹": 1292}, "end": {"hydrogen_is": "a hydroxyl", "hydrogen": [{"nearest_O_Å": 0.975, "next_O_Å": 2.93, "between_those_O_Å": 3.46, "nearest_O's_metals": "Zn at 2.01 Å (4 O), Zn at 2.04 Å (4 O), Zn at 2.33 Å (4 O)", "Bader_charge_e": 0.5}], "trapped_electrons": {"of_the_highest_filled_level": "Zn with 2 O has 17% (and gains 0.67 e), Zn with 3 O has 14% (and gains 0.37 e), Zn with 3 O has 5% (and gains 0.13 e)", "closest_of_those_metals": "Zn–Zn at 2.54 Å, against 3.16 in the perfect film"}}, "end_over_the_start_eV": {"r²SCAN": 0.58, "HSE06": 0.59, "DD-PBE0": 0.6, "HISS": 0.76, "HSE06, relaxed": 0.59}, "barrier_eV": {"r²SCAN": 1.63, "HSE06": 1.75, "DD-PBE0": 1.77, "HISS": 2.02, "HSE06, relaxed": 1.75}, "barrier's_range_across_methods": {"eV": 0.4, "percent_of_their_mean": 22}, "zero-point_change_eV": -0.07, "rates": {"100 °C": {"prefactor_THz": 680.0, "log10_of_the_rate_per_second": {"r²SCAN": -7.1, "HSE06": -8.8, "DD-PBE0": -9.0, "HISS": -12.5, "HSE06, relaxed": -8.7}, "range_in_decades": 5.4, "H's_rate_over_D's": 3.7}, "250 °C": {"prefactor_THz": 230.0, "log10_of_the_rate_per_second": {"r²SCAN": -1.3, "HSE06": -2.5, "DD-PBE0": -2.6, "HISS": -5.1, "HSE06, relaxed": -2.5}, "range_in_decades": 3.8, "H's_rate_over_D's": 2.1}, "400 °C": {"prefactor_THz": 160.0, "log10_of_the_rate_per_second": {"r²SCAN": 2.0, "HSE06": 1.1, "DD-PBE0": 1.0, "HISS": -0.9, "HSE06, relaxed": 1.1}, "range_in_decades": 3.0, "H's_rate_over_D's": 1.7}}}, {"hop": "from H on metal to a hydroxyl", "saddles_on_the_way": 1, "H_moves_Å": [2.52], "film's_change": {"furthest_move": "Zn by 0.52 Å", "move_over_0.5_Å": "1 Zn", "bonds_made": "1 Zn–O"}, "saddle": {"its_unstable_mode_moves_most": "H", "hydrogen": [{"nearest_O_Å": 1.428, "next_O_Å": 2.56, "between_those_O_Å": 3.13, "nearest_O's_metals": "Zn at 1.95 Å (4 O), Zn at 2.02 Å (4 O), Zn at 2.05 Å (4 O), Zn at 2.35 Å (3 O)", "its_metals": "Zn at 1.68 Å (3 O), Zn at 1.90 Å (3 O)", "Bader_charge_e": -0.05}], "atoms_within_3.5_Å_of_the_moving_H_xyz": "H 0.00 0.00 0.00; O 0.94 1.07 0.14; Zn 0.89 -1.19 0.77; Zn -1.87 -0.20 -0.27; Zn -0.40 -1.57 -1.74; Zn 1.88 0.43 -1.44; O -2.04 1.08 1.12; O -1.63 0.09 -2.16; Zn 0.18 2.55 -1.06; O 0.59 -0.97 2.67; O 1.22 -1.03 -2.52; Zn 1.26 2.41 1.62; In -1.28 0.37 3.02; O 2.46 -2.21 0.45", "imaginary_wavenumber_cm⁻¹": 1279}, "end": {"hydrogen_is": "a hydroxyl", "hydrogen": [{"nearest_O_Å": 0.977, "next_O_Å": 2.04, "between_those_O_Å": 3.0, "nearest_O's_metals": "Zn at 2.02 Å (4 O), Zn at 2.05 Å (4 O), Zn at 2.27 Å (3 O)", "Bader_charge_e": 0.57}], "trapped_electrons": {"of_the_highest_filled_level": "Zn with 3 O has 17% (and gains 0.51 e), Zn with 3 O has 14% (and gains 0.44 e), Zn with 3 O has 8% (and gains 0.18 e)", "closest_of_those_metals": "Zn–Zn at 2.45 Å, against 2.64 in the perfect film"}}, "end_over_the_start_eV": {"r²SCAN": 0.56, "HSE06": 0.54, "DD-PBE0": 0.55, "HISS": 0.75, "HSE06, relaxed": 0.52}, "barrier_eV": {"r²SCAN": 1.68, "HSE06": 1.78, "DD-PBE0": 1.8, "HISS": 2.08, "HSE06, relaxed": 1.76}, "barrier's_range_across_methods": {"eV": 0.39, "percent_of_their_mean": 22}, "zero-point_change_eV": -0.08, "rates": {"100 °C": {"prefactor_THz": 1300.0, "log10_of_the_rate_per_second": {"r²SCAN": -7.6, "HSE06": -9.0, "DD-PBE0": -9.2, "HISS": -12.9, "HSE06, relaxed": -8.6}, "range_in_decades": 5.3, "H's_rate_over_D's": 3.4}, "250 °C": {"prefactor_THz": 470.0, "log10_of_the_rate_per_second": {"r²SCAN": -1.5, "HSE06": -2.5, "DD-PBE0": -2.7, "HISS": -5.3, "HSE06, relaxed": -2.3}, "range_in_decades": 3.8, "H's_rate_over_D's": 2.0}, "400 °C": {"prefactor_THz": 330.0, "log10_of_the_rate_per_second": {"r²SCAN": 1.9, "HSE06": 1.2, "DD-PBE0": 1.0, "HISS": -1.0, "HSE06, relaxed": 1.3}, "range_in_decades": 3.0, "H's_rate_over_D's": 1.7}}}]}], "note_on_the_runs": "A run of rough relaxations has up to four, with the time of all and the steps of the longest.", "run_times": ["rough r²SCAN relaxations of a search, in our DFT code, 15 runs (150 atoms): 291 to 554 s each on 4 vCPUs (AMD EPYC).", "rough r²SCAN bands, with their saddles and descents, in our DFT code, 32 runs (150 atoms): 81 to 1,244 s each on 8 vCPUs (AMD EPYC, Intel Xeon).", "rough r²SCAN bands, with their saddles and descents, in our DFT code, 2 runs (150 atoms): 1,481 to 2,115 s each on 4 vCPUs (Intel Xeon).", "r²SCAN saddle search and single point, in our DFT code, 4 runs (150 atoms): 243 to 799 s each on 8 vCPUs (Intel Xeon).", "single points in HSE06, DD-PBE0, HISS, with the search for lower states, in our DFT code, 6 runs (150 atoms): 38 to 55 s each on one H100.", "HSE06 saddle search and single point, in our DFT code, 3 runs (150 atoms): 26 to 62 s each on one H100.", "r²SCAN relaxation and single point, in our DFT code, 3 runs (150 atoms): 308 to 369 s each on 8 vCPUs (Intel Xeon).", "HSE06 relaxation and single point, in our DFT code, 3 runs (150 atoms): 22 to 39 s each on one H100.", "the whole cell's rough r²SCAN force constants, by finite differences, in our DFT code, 4 runs (150 atoms): 145 to 154 s each on one H100."]}